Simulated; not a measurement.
{"property": "energy of slip along a plane", "host": "GaN", "host_structure": "wurtzite", "slip": "slip by 1/3[1 -1 0 0] on (0 0 0 1), in the glide set", "condition": "10×10²⁰ free electrons per cm³", "series": ["The slip by 1/3[1 -1 0 0] on (0 0 0 1), in the glide set in wurtzite GaN, by free carriers"], "definition": "It's the generalised stacking-fault energy: the excess over the perfect crystal, for each unit of area, as the crystal above a plane slips on that below. Its highest value is the unstable fault energy, and isn't a dislocation's Peierls barrier. On the straight path the atoms and the cell relax only along the normal. No atom relaxes along the vector, and the plane keeps its smallest cell, so a lower route may exist. Where the plane has unlike gaps between its layers of atoms, the curve is for one of them, which the structure shows. The carriers have a uniform background of opposite charge in place of dopants, in the neutral crystal's lattice. The smearing weakens their binding, and a deep level can draw only on the carriers of this short cell.", "method": "r²SCAN, with plane waves and PAW, in a leaning periodic cell of 16 atoms with no vacuum, and one slip plane in its 21 Å. The learned potential PET-MAD mapped 77 shifts, up to 0.6 Å to either side of the straight path, in the unstrained neutral crystal. It found no route over 4% lower, and r²SCAN's top fell by under 2% when it was shaken and freed sideways. The plane waves faded out smoothly about a cutoff of 510 eV, with Gaussian smearing of 0.1 eV, and energies are taken to zero width. It was relaxed on 12×12×1 k-points, and its energy is on 25×25×2. The DFT code's search for lower electronic states ran on each final structure, and included magnetic ones. HSE06, PBEsol and LDA repeated the highest points and the end as single points on r²SCAN's structures, at 480, 480 and 480 eV. The structures were scaled by 1.000 for PBEsol and 0.991 for LDA, which brings the pure host to that functional's own volume. HSE06 took the coarser mesh, and its energies add r²SCAN's change from that to the finer one. There is no spin–orbit coupling, and no vibration or temperature. Neighbours are listed out to 2.37 Å, or to 1.22 times the nearest one's distance if that is more.", "known_errors": "The energy of slip hasn't been checked against measurements. Cells half as long again moved six curves' tops by 0.3% on average. A search on a wider grid, with about four times the points, found no lower unbroken path for any of 20 curves drawn at random. The effect of strain or of carriers hasn't been checked against measurements.", "geometry_r2SCAN": {"vector_in_the_printed_cells_ang": [0.0, 1.838, 0.0], "its_length_ang": 1.838, "gap_between_the_atomic_planes_ang": 0.639}, "straight_path": {"highest_energy_mJ_per_m2": {"r2SCAN": 1878, "HSE06": 1905, "PBEsol": 1805, "LDA": 1916}, "agreement": "The methods agree on the sign. They span 111, or 6% of their mean size.", "its_share_of_the_vector": 0.5, "steepest_slope_r2SCAN_GPa": 32.89, "curve_r2SCAN": {"share_of_the_vector": [0.1, 0.2, 0.3, 0.4, 0.5, 0.6, 0.7, 0.8, 0.9, 1.0], "energy_mJ_per_m2": [301, 883, 1415, 1759, 1878, 1768, 1433, 909, 333, 35.2], "restoring_stress_GPa": [28.03, 32.34, 24.6, 12.74, 0.26, -12.25, -24.16, -31.98, -27.78, 0.0], "expansion_along_the_normal_ang": [0.02, 0.08, 0.12, 0.16, 0.17, 0.16, 0.13, 0.08, 0.03, 0.0], "shortest_distance_across_the_plane_ang": ["N–Ga 1.88", "N–Ga 1.84", "N–Ga 1.82", "N–Ga 1.81", "N–Ga 1.80", "N–Ga 1.81", "N–Ga 1.82", "N–Ga 1.84", "N–Ga 1.88", "N–Ga 1.95"]}, "at_the_highest_point_r2SCAN": {"on_the_coarser_mesh_mJ_per_m2": 1884, "nearest_inequivalent_atoms": [{"element": "N", "height_ang": -2.99, "neighbours_ang": "1 Ga at 1.938, 3 Ga at 1.951", "bader_charge_e": -1.67}, {"element": "Ga", "height_ang": -2.34, "neighbours_ang": "1 N at 1.913, 3 N at 1.951", "bader_charge_e": 1.68}, {"element": "N", "height_ang": -0.42, "neighbours_ang": "2 Ga at 1.802, 1 Ga at 1.913", "bader_charge_e": -1.65}, {"element": "Ga", "height_ang": 0.42, "neighbours_ang": "2 N at 1.802, 1 N at 1.933", "bader_charge_e": 1.59}, {"element": "N", "height_ang": 2.36, "neighbours_ang": "1 Ga at 1.933, 3 Ga at 1.950", "bader_charge_e": -1.67}, {"element": "Ga", "height_ang": 3.01, "neighbours_ang": "1 N at 1.943, 3 N at 1.950", "bader_charge_e": 1.64}], "cell_ang": [[3.184, 0.0, 0.0], [1.592, 2.757, 0.0], [0.0, 0.919, 20.907]], "atoms_ang": ["Ga 1.592 0.919 0.316", "N 1.592 0.919 2.259", "Ga 3.184 1.838 2.910", "N 3.184 1.838 4.852", "Ga 1.592 0.919 5.505", "N 1.592 0.919 7.444", "Ga 3.184 1.838 8.097", "N 3.184 1.838 10.010", "Ga 1.592 1.838 10.855", "N 1.592 1.838 12.788", "Ga 3.184 2.757 13.440", "N 3.184 2.757 15.384", "Ga 1.592 1.838 16.035", "N 1.592 1.838 17.979", "Ga 3.184 2.757 18.629", "N 3.184 2.757 20.573"]}}, "energy_at_the_straight_path's_end_mJ_per_m2": {"r2SCAN": 35.2, "HSE06": 52.3, "PBEsol": 27.2, "LDA": 23.7}, "perfect_crystal_r2SCAN": {"space_group": "P6_3mc (186)", "unstrained_cell_to_which_the_indices_refer": {"a_ang": 3.184, "b_ang": 3.184, "c_ang": 5.184, "alpha": 90.0, "beta": 90.0, "gamma": 120.0}, "bulk_modulus_at_fixed_shape_and_sites_GPa": 197, "unstrained_gap_eV": 2.37, "atoms": [{"element": "Ga", "neighbours_ang": "3 N at 1.946, 1 N at 1.953", "bader_charge_e": 1.65}, {"element": "N", "neighbours_ang": "3 Ga at 1.946, 1 Ga at 1.953", "bader_charge_e": -1.68}]}, "run_times": ["r²SCAN relaxation of the perfect crystal, in the DFT code (4 atoms): 12 s on 8 vCPUs (AMD EPYC).", "a search of paths of slip on the learned potential PET-MAD (12 atoms): 25 s on 16 vCPUs (AMD EPYC).", "r²SCAN single points of the perfect crystal, in the DFT code (16 atoms): 31 s on 8 vCPUs (AMD EPYC).", "r²SCAN relaxations and single points along a slip, in the DFT code, 2 runs (16 atoms): 138 to 680 s each on 16 vCPUs (AMD EPYC).", "HSE06 single points on r²SCAN's structures, in the DFT code (16 atoms): 224 s on 16 vCPUs (AMD EPYC).", "PBEsol search for the perfect crystal's volume, in the DFT code (4 atoms): 4 s on 8 vCPUs (AMD EPYC).", "PBEsol single points on r²SCAN's structures, in the DFT code (16 atoms): 71 s on 16 vCPUs (AMD EPYC).", "LDA search for the perfect crystal's volume, in the DFT code (4 atoms): 4 s on 8 vCPUs (AMD EPYC).", "LDA single points on r²SCAN's structures, in the DFT code (16 atoms): 68 s on 16 vCPUs (AMD EPYC)."]}